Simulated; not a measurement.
{"property": "how strain changes a point defect's energies", "host": "zinc-blende GaAs", "formula": "GaAs", "defect": "Mg on a site of Ga paired with a vacancy of As", "symbol": "Mg_Ga–v_As", "method": "Plane-wave PAW DFT, in a supercell of 256 sites with one k-point away from Γ, Gaussian smearing of 0.01 eV and no symmetry, at 0 K and without vibrations, dispersion or spin–orbit coupling. Each charge starts from its own lowest site, structure and spin, which a search of many sites, rebonded shapes and random moves had found in r²SCAN and HSE06, without strain and with an older build. Other low shapes or spins were tried again here, and any that came lower was taken. HSE06 relaxed the atoms to 0.005 eV/Å without strain, and to 0.01 at each strain of the series. DD-r²SCAN, r²SCAN and HSEsol each moved the atoms again, without strain. Each method has its own lattice and elastic constants, and its cutoff's middle is 390 eV in HSE06, 450 eV in DD-r²SCAN, 450 eV in r²SCAN and 570 eV in HSEsol. DD-r²SCAN is a dielectric-dependent global hybrid on r²SCAN, whose 8.6% of exact exchange is the inverse of r²SCAN's optical permittivity. G₀W₀ gives only the slope of the host's gap, on r²SCAN's orbitals and lattice and among 6×6×6 k-points, and warned that its gap or screening isn't converged. Each relaxed cell was searched for lower electronic states, with an open shell's net spin held. A strained one starts from the unstrained structure and magnetic order, so another form may come lower under strain. Dipoles come from the stress less the perfect supercell's, averaged over the defect's own symmetry. Charged formation energies have Kumagai and Oba's correction, with r²SCAN's static permittivity and its slope in the strain. Their dipoles take the band edge's own slope, in place of the program's estimated offset.", "known_error": "Against measurements, and as a share of their mean size, HSE06 missed the volumes of 12 dopants in Si, Ge, GaAs and diamond by 20% on average, the pressure shifts of 16 levels in Si, Ge, GaAs and InP by 19%, and the traceless dipoles of 6 defects in Si and diamond by 26%, with every clear sign right. Most of those levels' shifts are largely the band's own. No other host was checked, and so no oxide or nitride.", "definitions": "Strain and stress are positive in tension. The conventional cell's a lies along x and its b in the plane of x and y, and tensors are listed as xx, yy, zz, yz, xz and xy. The elastic dipole is minus the formation energy's slope in the strain, with the atoms' chemical potentials fixed. The relaxation volume is that energy's slope in the pressure, where 1 Å³ is 6.24 meV/GPa. It's the crystal's change of volume at a fixed number of sites. An atom's listed neighbours are only its nearest, and may leave out bonds that are over about a tenth longer. So these volumes and the series leave out the new site that a vacancy's atom may take elsewhere, which its formation volume and enthalpy would include. A charged defect's values depend on where its electrons go, and have the Fermi level tied to the valence band's top unless they name the conduction band. Where a strain splits either edge, dipoles and slopes take its mean, while the series takes the highest valence state and the lowest conduction one. Under biaxial strain the crystal is a film on the named plane with a free face, and under uniaxial stress a bar along the named direction with free sides, both by linear elasticity. Slopes are for the printed orientation under each equivalent plane or direction. The series takes at each sign the one that lowers the energy most, as if the defect could turn. Each charge is oriented and turned by itself, so the difference of two charges' printed slopes needn't be a level's.", "notes": ["At the charge -2: Another spin lay close in the search, so the spin is uncertain.", "By the search it can also take the charge +2, at which it wasn't strained.", "DD-r²SCAN has no value for the charge 0, since an atom moved 0.49 Å from HSE06's structure.", "r²SCAN has no value for the charge 0, since an atom moved 0.48 Å from HSE06's structure.", "HSEsol has no value for the charge 0, since an atom moved 0.49 Å from HSE06's structure."], "host_crystal": {"space_group": "F-43m", "a_b_c_Å": {"HSE06": [5.684, 5.684, 5.684], "DD-r²SCAN": [5.658, 5.658, 5.658], "r²SCAN": [5.668, 5.668, 5.668], "HSEsol": [5.63, 5.63, 5.63]}, "volume_per_atom_Å3": {"HSE06": 22.95, "DD-r²SCAN": 22.64, "r²SCAN": 22.76, "HSEsol": 22.31}, "bulk_modulus_GPa": {"HSE06": 72, "DD-r²SCAN": 75, "r²SCAN": 72, "HSEsol": 78}, "elastic_constants_in_HSE06_GPa": {"C11": 117, "C12": 50, "C44": 60}, "band_gap_eV": {"HSE06": 1.28, "DD-r²SCAN": 1.4, "r²SCAN": 0.96, "HSEsol": 1.42}, "gap_under_pressure_meV_per_GPa": {"HSE06": 117.0, "DD-r²SCAN": 113.9, "r²SCAN": 110.7, "HSEsol": 110.2, "G₀W₀": 123.9}, "dipole_to_add_per_unit_charge_for_the_conduction_band_in_HSE06_eV": [8.4, 8.4, 8.4, 0.0, 0.0, 0.0]}, "states": [{"charge": 0, "net_spin_μB": 0, "structure_in_HSE06": {"point_group_within_0.04_Å": "m", "in_words": "One Mg has 3 As at 2.60 to 2.65 Å, and lies 0.51 Å from a site of Ga, which in the perfect crystal has 4 neighbours at a mean 2.46 Å. A site of As, which in the perfect crystal has 4 neighbours at a mean 2.46 Å, is empty, with 1 Mg at 1.96 Å, 1 Ga at 2.00 Å and 2 Ga at 2.66 to 2.67 Å from its middle. The host's other largest moves are Ga by 0.46 Å.", "nearest_atoms_Å": ["Mg -0.55 -0.55 0.60", "Ga 1.69 1.69 0.57", "As -2.26 0.57 2.21", "As 0.57 -2.26 2.21", "As -2.21 -2.22 -0.59", "Ga -0.99 2.11 -2.11", "Ga 2.11 -0.99 -2.12"]}, "Bader_charges_and_volumes_in_HSE06": "Mg +1.50 e and 9.5 Å³; the perfect host's As -0.82 e and 29.4 Å³; the perfect host's Ga +0.82 e and 16.5 Å³", "elastic_dipole_eV": {"HSE06": [-3.7, -3.7, -3.5, 0.1, 0.1, -3.0]}, "relaxation_volume_Å3": {"HSE06": -8.1}, "slopes_of_the_formation_energy": {"meV_per_%_of_biaxial_strain": {"(0 0 1)": {"HSE06": 45}, "(0 1 0), (1 0 0)": {"HSE06": 40}}, "meV_per_%_of_strain_under_uniaxial_stress": {"[1 1 0]": {"HSE06": 53}, "[1 -1 0]": {"HSE06": -8}, "[1 0 -1], [0 1 -1]": {"HSE06": 20}, "[0 1 1], [1 0 1]": {"HSE06": 19}}}}, {"charge": -1, "net_spin_μB": 1, "structure_in_HSE06": {"point_group_within_0.04_Å": "m", "in_words": "One Mg has 3 As at 2.63 to 2.66 Å, and lies 0.59 Å from a site of Ga, which in the perfect crystal has 4 neighbours at a mean 2.46 Å. A site of As, which in the perfect crystal has 4 neighbours at a mean 2.46 Å, is empty, with 1 Mg at 1.87 Å and 3 Ga at 2.15 to 2.27 Å from its middle. The host's other largest moves are Ga by 0.38 Å and Ga by 0.37 Å. The largest moments, in μB, are 0.30 on Ga.", "nearest_atoms_Å": ["Mg 0.57 -0.53 -0.53", "Ga -1.96 1.66 -0.66", "Ga -1.96 -0.66 1.66", "Ga 0.84 1.79 1.79", "As 2.24 0.55 -2.25", "As 2.24 -2.25 0.55", "As -0.56 -2.23 -2.23"]}, "Bader_charges_and_volumes_in_HSE06": "Mg +1.53 e and 8.5 Å³", "elastic_dipole_eV": {"HSE06": [-4.1, -9.3, -9.3, 1.7, 2.7, 2.7], "DD-r²SCAN": [-4.3, -9.4, -9.4, 1.6, 2.8, 2.8], "r²SCAN": [-4.6, -9.3, -9.3, 1.3, 2.7, 2.7], "HSEsol": [-5.0, -10.5, -10.5, 2.0, 2.6, 2.6]}, "relaxation_volume_Å3": {"HSE06": -16.8, "DD-r²SCAN": -16.5, "r²SCAN": -17.1, "HSEsol": -17.8}, "relaxation_volume_with_the_Fermi_level_at_the_conduction_band_Å3": {"HSE06": -35.5, "DD-r²SCAN": -34.7, "r²SCAN": -34.8, "HSEsol": -35.5}, "slopes_of_the_formation_energy": {"meV_per_%_of_biaxial_strain": {"(0 0 1), (0 1 0)": {"HSE06": 55, "DD-r²SCAN": 56, "r²SCAN": 60, "HSEsol": 62}, "(1 0 0)": {"HSE06": 151, "DD-r²SCAN": 152, "r²SCAN": 146, "HSEsol": 166}}, "meV_per_%_of_strain_under_uniaxial_stress": {"[1 1 0], [1 0 1]": {"HSE06": 0, "DD-r²SCAN": -1, "r²SCAN": 2, "HSEsol": 4}, "[1 -1 0], [1 0 -1]": {"HSE06": 54, "DD-r²SCAN": 56, "r²SCAN": 57, "HSEsol": 57}, "[0 1 1]": {"HSE06": 56, "DD-r²SCAN": 58, "r²SCAN": 59, "HSEsol": 61}, "[0 1 -1]": {"HSE06": 92, "DD-r²SCAN": 91, "r²SCAN": 84, "HSEsol": 101}}}}, {"charge": -2, "net_spin_μB": 0, "structure_in_HSE06": {"point_group_within_0.04_Å": "m", "in_words": "One Mg has 3 As at 2.61 to 2.73 Å and 1 Ga at 2.88 Å, and lies 0.64 Å from a site of Ga, which in the perfect crystal has 4 neighbours at a mean 2.46 Å. A site of As, which in the perfect crystal has 4 neighbours at a mean 2.46 Å, is empty, with 1 Mg at 1.87 Å and 3 Ga at 2.04 to 2.07 Å from its middle. The host's other largest moves are Ga by 0.60 Å, Ga by 0.60 Å, Ga by 0.52 Å and As by 0.32 Å.", "nearest_atoms_Å": ["Mg 0.49 -0.49 -0.62", "Ga -1.54 1.54 -0.77", "Ga -1.47 -0.54 2.13", "Ga 0.54 1.47 2.13", "As -0.52 -2.29 -2.23", "As 2.29 0.52 -2.23", "As 2.21 -2.21 0.60", "As 2.13 3.11 0.68"]}, "Bader_charges_and_volumes_in_HSE06": "Mg +1.54 e and 8.0 Å³", "elastic_dipole_eV": {"HSE06": [-12.5, -12.5, -1.5, -2.9, 2.9, -2.2], "DD-r²SCAN": [-12.6, -12.6, -1.6, -3.1, 3.1, -2.3], "r²SCAN": [-12.5, -12.5, -2.0, -3.1, 3.1, -2.2], "HSEsol": [-13.6, -13.6, -2.6, -3.1, 3.1, -2.6]}, "relaxation_volume_Å3": {"HSE06": -19.6, "DD-r²SCAN": -19.2, "r²SCAN": -19.9, "HSEsol": -20.5}, "relaxation_volume_with_the_Fermi_level_at_the_conduction_band_Å3": {"HSE06": -57.1, "DD-r²SCAN": -55.7, "r²SCAN": -55.3, "HSEsol": -55.8}, "slopes_of_the_formation_energy": {"meV_per_%_of_biaxial_strain": {"(0 0 1)": {"HSE06": 236, "DD-r²SCAN": 239, "r²SCAN": 232, "HSEsol": 250}, "(0 1 0), (1 0 0)": {"HSE06": 34, "DD-r²SCAN": 34, "r²SCAN": 38, "HSEsol": 42}}, "meV_per_%_of_strain_under_uniaxial_stress": {"[1 1 0]": {"HSE06": 138, "DD-r²SCAN": 141, "r²SCAN": 136, "HSEsol": 149}, "[1 -1 0]": {"HSE06": 93, "DD-r²SCAN": 94, "r²SCAN": 92, "HSEsol": 96}, "[1 0 -1], [0 1 1]": {"HSE06": 47, "DD-r²SCAN": 49, "r²SCAN": 51, "HSEsol": 52}, "[0 1 -1], [1 0 1]": {"HSE06": -13, "DD-r²SCAN": -15, "r²SCAN": -13, "HSEsol": -11}}}}], "levels": [{"transition": "(0/-1)", "above_the_valence_band_eV": {"HSE06": 1.07}, "growth_of_its_distance_from_the_valence_band_meV_per_GPa": {"HSE06": -54}, "growth_of_its_distance_from_the_conduction_band_meV_per_GPa": {"HSE06": 171}}, {"transition": "(-1/-2)", "above_the_valence_band_eV": {"HSE06": 1.07, "DD-r²SCAN": 1.09, "r²SCAN": 0.87, "HSEsol": 1.03}, "growth_of_its_distance_from_the_valence_band_meV_per_GPa": {"HSE06": -18, "DD-r²SCAN": -17, "r²SCAN": -18, "HSEsol": -17}, "growth_of_its_distance_from_the_conduction_band_meV_per_GPa": {"HSE06": 135, "DD-r²SCAN": 131, "r²SCAN": 128, "HSEsol": 127}}], "agreement_of_the_methods": "Each of the defect's volumes and slopes has 1 to 4 methods. Of the 17 that aren't close to zero, they agree on every sign, and their range is a median 7% of the largest size. They agree on the order of the charges' volumes.", "series_in_HSE06": {"hydrostatic_pressure": {"volume_change_%": [-1.5, 0.0, 1.5], "pressure_GPa": [1.12, 0.0, -1.04], "band_gap_eV": [1.413, 1.285, 1.158], "charge_0": {"change_in_formation_energy_meV": [-67, 0, 42], "mean_distance_from_Mg_to_its_3_nearest_As_Å": [2.61, 2.617, 2.623], "mean_distance_from_an_empty_site_of_As_to_its_neighbours_Å": [2.261, 2.321, 2.38]}, "charge_-1": {"change_in_formation_energy_meV": [-124, 0, 101], "mean_distance_from_Mg_to_its_3_nearest_As_Å": [2.628, 2.638, 2.645], "mean_distance_from_an_empty_site_of_As_to_its_neighbours_Å": [2.074, 2.111, 2.151]}, "charge_-2": {"change_in_formation_energy_meV": [-142, 0, 120], "mean_distance_from_Mg_to_its_3_nearest_As_Å": [2.64, 2.651, 2.662], "mean_distance_from_an_empty_site_of_As_to_its_neighbours_Å": [1.985, 2.011, 2.038]}, "(0/-1)_above_the_valence_band_eV": [1.01, 1.066, 1.125], "(-1/-2)_above_the_valence_band_eV": [1.052, 1.07, 1.089], "notes": ["At +1.5%, the two levels of the charge -1 are in reverse order, so it isn't stable at any Fermi level there."]}, "biaxial_strain_on_(0 0 1)_unless_another_is_named": {"strain_%": [-2.0, -1.0, 0.0, 1.0, 2.0], "stress_GPa": [-2.67, -1.29, 0.0, 1.2, 2.32], "volume_change_per_unit_strain": 1.15, "band_gap_eV": [1.392, 1.342, 1.285, 1.114, 0.947], "rise_of_the_valence_top_beyond_its_mean_slope_meV": [82, 39, 0, 72, 141], "what_spin–orbit_coupling_would_add_to_that_rise_meV": [1, 1, 0, -29, -48], "charge_0": {"plane": ["(0 0 1)", "(0 0 1)", null, "(0 1 0)", "(0 1 0)"], "change_in_formation_energy_meV": [-144, -58, 0, 22, 15], "mean_distance_from_Mg_to_its_3_nearest_As_Å": [2.607, 2.613, 2.617, 2.624, 2.629], "mean_distance_from_an_empty_site_of_As_to_its_neighbours_Å": [2.249, 2.29, 2.321, 2.37, 2.415]}, "charge_-1": {"plane": ["(1 0 0)", "(1 0 0)", null, "(0 0 1)", "(0 0 1)"], "change_in_formation_energy_meV": [-476, -213, 0, -31, -82], "mean_distance_from_Mg_to_its_3_nearest_As_Å": [2.615, 2.626, 2.638, 2.64, 2.637], "mean_distance_from_an_empty_site_of_As_to_its_neighbours_Å": [2.063, 2.083, 2.111, 2.141, 2.174]}, "charge_-2": {"plane": ["(0 0 1)", "(0 0 1)", null, "(0 1 0)", "(0 1 0)"], "change_in_formation_energy_meV": [-709, -332, 0, -120, -250], "mean_distance_from_Mg_to_its_3_nearest_As_Å": [2.628, 2.64, 2.651, 2.658, 2.665], "mean_distance_from_an_empty_site_of_As_to_its_neighbours_Å": [1.99, 1.999, 2.011, 2.036, 2.061]}, "(0/-1)_above_the_valence_band_eV": [0.735, 0.912, 1.066, 1.013, 0.969], "notes": ["At +2%, (0/-1) lies in the conduction band, so the charge -1 isn't stable in the gap there, though the supercell holds it.", "At +1% and +2%, the two levels of the charge -1 are in reverse order, so it isn't stable at any Fermi level there."], "(-1/-2)_above_the_valence_band_eV": [0.837, 0.952, 1.07, 0.981, 0.902]}, "uniaxial_stress_along_[1 1 0]_unless_another_is_named": {"strain_%": [-1.0, 0.0, 1.0], "stress_GPa": [-1.25, 0.0, 1.19], "volume_change_per_unit_strain": 0.56, "band_gap_eV": [1.27, 1.285, 1.2], "rise_of_the_valence_top_beyond_its_mean_slope_meV": [59, 0, 34], "what_spin–orbit_coupling_would_add_to_that_rise_meV": [-24, 0, -7], "charge_0": {"direction": ["[1 1 0]", null, "[1 -1 0]"], "change_in_formation_energy_meV": [-57, 0, -17], "mean_distance_from_Mg_to_its_3_nearest_As_Å": [2.618, 2.617, 2.621], "mean_distance_from_an_empty_site_of_As_to_its_neighbours_Å": [2.32, 2.321, 2.354]}, "charge_-1": {"direction": ["[0 1 -1]", null, "[1 1 0]"], "change_in_formation_energy_meV": [-164, 0, -43], "mean_distance_from_Mg_to_its_3_nearest_As_Å": [2.622, 2.638, 2.643], "mean_distance_from_an_empty_site_of_As_to_its_neighbours_Å": [2.099, 2.111, 2.129]}, "charge_-2": {"direction": ["[1 1 0]", null, "[0 1 -1]"], "change_in_formation_energy_meV": [-267, 0, -88], "mean_distance_from_Mg_to_its_3_nearest_As_Å": [2.647, 2.651, 2.659], "mean_distance_from_an_empty_site_of_As_to_its_neighbours_Å": [2.004, 2.011, 2.021]}, "(0/-1)_above_the_valence_band_eV": [0.96, 1.066, 1.04], "(-1/-2)_above_the_valence_band_eV": [0.968, 1.07, 1.025], "notes": ["At +1%, the two levels of the charge -1 are in reverse order, so it isn't stable at any Fermi level there."]}}, "run_times": ["r²SCAN relaxation and search for lower states of the perfect supercell, in the DFT code (256 atoms): 281 s on 32 vCPUs (AMD EPYC).", "r²SCAN relaxation, in the DFT code, 7 runs (255 atoms): 457 to 1,447 s each on 16 vCPUs (AMD EPYC 9755, Intel Xeon 6975P-C).", "HSE06 relaxation and search for lower states of the perfect supercell, in the DFT code (256 atoms): 90 s on one H200.", "HSE06 relaxation and search for lower states, in the DFT code, 3 runs (255 atoms): 98 to 121 s each on one H100.", "HSE06 relaxations and searches for lower states under strain of the perfect supercell, in the DFT code, 7 runs (256 atoms): 166 to 315 s each on one H200.", "HSE06 relaxations and searches for lower states under strain, in the DFT code, 3 runs (255 atoms): 757 to 783 s each on one H100.", "r²SCAN relaxation, in the DFT code, 4 runs (255 atoms): 419 to 991 s each on 32 vCPUs (AMD EPYC 9755).", "HSE06 relaxation, in the DFT code, 2 runs (255 atoms): 33 to 41 s each on one H100.", "DD-r²SCAN relaxation and search for lower states of the perfect supercell, in the DFT code (256 atoms): 122 s on one H200.", "DD-r²SCAN relaxation and search for lower states, in the DFT code, 3 runs (255 atoms): 134 to 213 s each on one H100.", "r²SCAN relaxation and search for lower states, in the DFT code, 3 runs (255 atoms): 999 to 1,458 s each on 32 vCPUs (AMD EPYC 9755).", "HSEsol relaxation and search for lower states of the perfect supercell, in the DFT code (256 atoms): 162 s on one H100.", "HSEsol relaxation and search for lower states, in the DFT code, 3 runs (255 atoms): 172 to 264 s each on one H100."]}